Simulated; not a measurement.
{"material": "F-43m BeSe(110) on Fddd RuAl₂(111)", "family": "junctions of semiconductors and insulators", "design": {"substrate": "RuAl2", "film": "BeSe", "fit": 1}, "method": "One abrupt interface between two stoichiometric slabs in vacuum, at 0 K, with the film strained to the substrate. Indices are on the axes of each space group's standard setting. Each crystal was relaxed beforehand in r²SCAN+rVV10 in VASP. The learned potential PET-MAD ranked its faces and endings, and with D3 chose the arrangement, and but for magnetic metals and some other magnets set the film's thinning and inner displacements and each slab's far face, which DFT holds as they are. r²SCAN+rVV10 in our DFT code (PAW, 480 eV, dipole correction) relaxed up to 6 Å on each side of the interface, and the same atoms of each slab alone, for up to three pairs of endings. The values are those of the pair with the highest work of separation less the cost of its two cuts, which is the potential's less what the bare slabs gain in DFT. Band edges are those of the unstrained bulk crystals in HSE06, plus any spin–orbit shift from r²SCAN in VASP, lined up by the atoms' potentials in each slab's middle, and followed to the interface along any field there.", "check_against_measurements": {"summary": "The valence offsets were compared with published measurements on 103 pairs, whatever face was measured, and the conduction offsets on 40, many of them derived from measured gaps. They were 0.91 and 0.93 eV off (root mean square). Half of the valence offsets were within 0.38 eV, but 19 missed by over 1 eV, and the worst by 3.9 eV. Sorted afterwards, those with a face that is said to be made neutral by a partly filled plane, or with a warning of a field, did no better than predicting no change, and those with a gap of over 6 eV were about 1.2 eV off. The work and the dipole are unchecked. About a fifth of the library was added after this comparison: most of its magnets, ordered alloys and semimetals, every crystal of over 24 atoms, and those with Pr, Nd or a noble gas.", "properties": {"valence offset": {"bar": "missed, with a mean error in a change of 0.92 eV, against a bar of 0.35 and 1.76 for predicting no change", "least_change_taken_as_resolved": "0.95 eV"}, "conduction offset": {"bar": "missed, with a mean error in a change of 0.70 eV, against a bar of 0.35 and 1.42 for predicting no change", "least_change_taken_as_resolved": "0.95 eV"}}}, "known_limit": "Our DFT code often warns that a k-mesh, which is shifted off Γ, lacks the crystal's symmetry. For 107 bulk crystals with that warning, the HSE06 gaps were within 0.1 eV of VASP's. Its effect on the slabs is untested.", "warnings": ["Nothing tests how far the two crystals would react in time, or whether this interface could be grown. Other faces, endings or oxygen contents can give very different values."], "caution": "Some of these results are doubtful; see the notes after them.", "substrate": {"formula": "RuAl2", "space_group": "Fddd", "lattice_lengths_A": [4.699, 7.963, 8.772], "face": "(111)", "cells_in_the_ending": 1, "outer_planes_before_relaxing": "Al, RuAl at 1.1 Å, RuAl at 2.3 Å", "on_the_relaxed_bare_face": "each element's outermost atom lies at a depth of 0.0 Å for Al and 1.1 Å for Ru", "hse06_gap_eV": 0.59, "r2scan_rvv10_gap_without_spin_orbit_coupling_eV": 0.18, "spin_orbit_coupling_included": true, "bare_ionisation_energy_eV": 4.03, "bare_electron_affinity_eV": 3.44}, "film": {"formula": "BeSe", "space_group": "F-43m", "lattice_lengths_A": [5.156, 5.156, 5.156], "face": "(110)", "cells_in_the_ending": 1, "outer_planes_before_relaxing": "BeSe, BeSe at 1.8 Å", "on_the_relaxed_bare_face": "each element's outermost atom lies at a depth of 0.0 Å for Se and 0.6 Å for Be", "note": "The lattice lengths are the unstrained crystal's, and the bare levels the strained film's.", "hse06_gap_eV": 3.34, "r2scan_rvv10_gap_without_spin_orbit_coupling_eV": 3.06, "spin_orbit_coupling_included": true, "bare_ionisation_energy_eV": 6.29, "bare_electron_affinity_eV": 2.95}, "fit": "5 cells of BeSe(110) on 4 of RuAl₂(111), with [001] along [10-1], in 89.3 Å² and 244 atoms; the film is strained by −0.7% and −4.3% in the plane and +1.7% along its normal", "values": {"valence_offset_eV": -1.88, "conduction_offset_eV": 0.86, "work_of_separation_J_per_m2": 0.6, "shortest_distance_across_A": 2.3, "interface_dipole_eV": 0.38, "alignment": "straddling (type I), with the lower conduction edge in RuAl₂ and the higher valence edge in RuAl₂"}, "standard_errors": {}, "definitions": {"valence_offset_eV": "The film's valence edge less the substrate's.", "conduction_offset_eV": "The film's conduction edge less the substrate's.", "work_of_separation_J_per_m2": "The energy to part the interface into two relaxed slabs, with the film still strained.", "shortest_distance_across_A": "The shortest distance between an atom of the substrate and one of the film.", "interface_dipole_eV": "How far joining raises the film's levels against the substrate's, from where a common vacuum level puts them."}, "search": ["the learned potential PET-MAD, with D3's dispersion, relaxed 32 placings, and has a work of separation of 0.79 J/m² for this one", "RuAl₂ ends, before relaxing and in one cell of its face, in Al, RuAl at 1.1 Å, RuAl at 2.3 Å", "BeSe ends, before relaxing and in one cell of its face, in BeSe, BeSe at 1.8 Å"], "other_endings": [], "bonding": "shortest distance across 2.30 Å (Se–Al, the film's atom first); contacts within 1.17 times their covalent radii and 0.7 Å of both atoms' shortest: Se–Al 5.6 per nm² at 2.30–2.78 Å, Be–Al 2.2 per nm² at 2.40–2.42 Å, Be–Ru 2.2 per nm² at 2.54–2.79 Å, Se–Ru 2.2 per nm² at 2.84–3.01 Å", "structure": {"cell_A": [[1.194, 4.83, 0.0], [-17.297, 4.83, 0.0], [0.0, 0.0, 53.76]], "symbols": "Al Al Ru Ru Al Al Al Al Ru Ru Al Al Al Al Ru Ru Al Al Al Al Ru Ru Al Al Al Al Ru Ru Al Al Al Al Ru Ru Al Al Al Al Ru Ru Al Al Al Al Ru Ru Al Al Al Al Ru Ru Al Al Al Al Ru Ru Al Al Al Al Ru Ru Al Al Al Al Ru Ru Al Al Al Al Ru Ru Al Al Al Al Ru Ru Al Al Al Al Ru Ru Al Al Al Al Ru Ru Al Al Al Al Ru Ru Al Al Al Al Ru Ru Al Al Al Al Ru Ru Al Al Al Al Ru Ru Al Al Al Al Ru Ru Al Al Al Al Ru Ru Al Al Al Al Ru Ru Al Al Al Al Ru Ru Al Al Be Se Be Se Be Se Be Se Be Se Be Se Be Se Be Se Be Se Be Se Be Se Be Se Be Se Be Se Be Se Be Se Be Se Be Se Be Se Be Se Be Se Be Se Be Se Be Se Be Se Be Se Be Se Be Se Be Se Be Se Be Se Be Se Be Se Be Se Be Se Be Se Be Se Be Se Be Se Be Se Be Se Be Se Be Se Be Se Be Se Be Se Be Se Be Se Be Se Be Se", "substrate_atoms": 144, "positions_from_the_learned_potential_A": [[-9.99, 7.77, 6.9], [-8.68, 5.03, 7.52], [-8.91, 2.54, 7.95], [-11.19, 4.47, 8.92], [-10.01, 6.69, 9.17], [-8.91, 3.95, 10.03], [-12.31, 6.21, 10.4], [-11.2, 3.36, 11.3], [-10.05, 5.64, 11.63], [-8.94, 2.8, 12.53], [-12.42, 5.08, 12.82], [-10.11, 7.07, 13.74], [-10.08, 4.5, 14.07], [-7.77, 6.49, 14.99], [-12.44, 3.94, 15.28], [-10.13, 5.93, 16.2], [-10.19, 3.38, 16.49], [-12.5, 5.38, 17.41], [-11.27, 7.64, 17.75], [-10.15, 4.8, 18.67], [-9.01, 7.08, 18.96], [-12.52, 4.24, 19.88], [-11.38, 6.52, 20.17], [-10.26, 3.68, 21.09], [-9.04, 5.94, 21.42], [-11.35, 7.93, 22.34], [-11.4, 5.38, 22.63], [-9.09, 7.39, 23.54], [-9.15, 4.87, 23.91], [-11.45, 6.77, 24.79], [-11.43, 4.2, 25.16], [-9.12, 6.28, 26.25], [-9.1, 3.71, 26.23], [-11.44, 5.68, 27.25], [-10.56, 8.04, 27.72], [-9.53, 4.42, 28.48], [-6.56, 2.94, 6.9], [-4.06, 5.03, 7.52], [-4.29, 2.54, 7.95], [-6.57, 4.47, 8.92], [-6.59, 1.86, 9.17], [-4.29, 3.95, 10.03], [-7.68, 6.21, 10.4], [-6.57, 3.36, 11.3], [-5.43, 5.64, 11.63], [-4.31, 2.8, 12.53], [-7.8, 5.08, 12.82], [-6.68, 2.24, 13.74], [-5.45, 4.5, 14.07], [-4.34, 1.66, 14.99], [-7.82, 3.94, 15.28], [-5.51, 5.93, 16.2], [-5.56, 3.38, 16.49], [-7.87, 5.38, 17.41], [-7.84, 2.81, 17.75], [-5.53, 4.8, 18.67], [-5.59, 2.25, 18.96], [-7.9, 4.24, 19.88], [-6.76, 6.52, 20.17], [-5.64, 3.68, 21.09], [-4.41, 5.94, 21.42], [-7.92, 3.1, 22.34], [-6.78, 5.38, 22.63], [-5.66, 2.54, 23.51], [-4.52, 4.82, 23.84], [-6.87, 6.79, 24.78], [-6.79, 4.23, 25.12], [-4.5, 6.3, 25.97], [-4.52, 3.7, 26.19], [-6.73, 5.68, 27.28], [-6.89, 3.15, 27.56], [-4.41, 5.07, 28.18], [-1.94, 2.94, 6.9], [-0.63, 0.2, 7.52], [0.34, 2.54, 7.95], [-1.95, 4.47, 8.92], [-1.96, 1.86, 9.17], [0.33, 3.95, 10.03], [-4.25, 1.38, 10.4], [-1.95, 3.36, 11.3], [-2.0, 0.81, 11.63], [0.31, 2.8, 12.53], [-3.18, 5.08, 12.82], [-2.06, 2.24, 13.74], [-0.83, 4.5, 14.07], [0.29, 1.66, 14.99], [-3.2, 3.94, 15.28], [-2.08, 1.1, 16.2], [-0.94, 3.38, 16.49], [-3.25, 5.38, 17.41], [-3.22, 2.81, 17.75], [-0.91, 4.8, 18.67], [-0.96, 2.25, 18.96], [-3.27, 4.24, 19.88], [-3.33, 1.69, 20.17], [-1.02, 3.68, 21.09], [-0.99, 1.11, 21.42], [-3.3, 3.1, 22.34], [-2.16, 5.38, 22.63], [-1.05, 2.54, 23.49], [0.09, 4.83, 23.84], [-3.41, 1.96, 24.74], [-2.19, 4.21, 25.09], [-1.1, 1.48, 25.98], [0.06, 3.69, 26.15], [-2.18, 5.67, 27.16], [-2.31, 3.15, 27.66], [-0.01, 5.11, 28.21], [-14.61, 7.77, 6.9], [-13.3, 5.03, 7.52], [-12.34, 7.37, 7.95], [-15.81, 4.47, 8.92], [-14.64, 6.69, 9.17], [-13.54, 3.95, 10.03], [-16.93, 6.21, 10.4], [-14.63, 8.19, 11.3], [-14.68, 5.64, 11.63], [-12.37, 7.63, 12.53], [-17.04, 5.08, 12.82], [-14.73, 7.07, 13.74], [-14.7, 4.5, 14.07], [-12.39, 6.49, 14.99], [-15.87, 8.77, 15.28], [-14.75, 5.93, 16.2], [-13.62, 8.21, 16.49], [-17.12, 5.38, 17.41], [-15.89, 7.64, 17.75], [-14.78, 4.8, 18.67], [-13.64, 7.08, 18.96], [-15.95, 9.07, 19.88], [-16.0, 6.52, 20.17], [-13.69, 8.51, 21.09], [-13.66, 5.94, 21.42], [-15.97, 7.93, 22.34], [-16.03, 5.38, 22.63], [-13.71, 7.36, 23.52], [-13.77, 4.83, 23.89], [-16.1, 6.74, 24.75], [-14.88, 8.99, 25.1], [-13.78, 6.3, 26.08], [-12.59, 8.53, 26.23], [-16.15, 5.57, 27.11], [-15.23, 7.91, 27.67], [-14.04, 5.02, 28.34], [-1.27, 2.2, 46.29], [-17.1, 5.59, 46.86], [-16.15, 9.34, 44.93], [-0.91, 3.75, 44.84], [-1.18, 2.55, 42.99], [-17.07, 5.68, 43.02], [-16.15, 9.32, 41.17], [-0.91, 3.76, 41.17], [-1.18, 2.56, 39.32], [-17.07, 5.69, 39.32], [-16.15, 9.32, 37.46], [-0.91, 3.76, 37.46], [-1.18, 2.56, 35.61], [-17.07, 5.69, 35.61], [-16.15, 9.31, 33.79], [-0.91, 3.77, 33.79], [-1.18, 2.56, 32.01], [-17.07, 5.69, 31.95], [-16.02, 9.29, 30.15], [-0.92, 3.64, 30.11], [-4.73, 3.17, 46.29], [-3.26, 1.72, 46.86], [-2.31, 5.47, 44.93], [-4.37, 4.72, 44.84], [-4.64, 3.52, 42.99], [-3.23, 1.81, 43.02], [-2.32, 5.46, 41.17], [-4.37, 4.72, 41.17], [-4.64, 3.53, 39.32], [-3.24, 1.82, 39.32], [-2.32, 5.46, 37.46], [-4.37, 4.72, 37.46], [-4.64, 3.53, 35.61], [-3.24, 1.82, 35.61], [-2.31, 5.47, 33.72], [-4.38, 4.72, 33.79], [-4.68, 3.38, 32.07], [-3.2, 1.79, 31.81], [-2.29, 5.42, 29.69], [-4.34, 4.78, 30.46], [-8.19, 4.14, 46.29], [-6.72, 2.69, 46.86], [-5.77, 6.44, 44.93], [-7.83, 5.69, 44.84], [-8.1, 4.49, 42.99], [-6.69, 2.78, 43.02], [-5.78, 6.43, 41.17], [-7.83, 5.69, 41.17], [-8.1, 4.49, 39.32], [-6.7, 2.79, 39.32], [-5.78, 6.43, 37.46], [-7.83, 5.69, 37.46], [-8.1, 4.49, 35.61], [-6.7, 2.79, 35.61], [-5.79, 6.43, 33.74], [-7.83, 5.69, 33.74], [-8.12, 4.51, 31.91], [-6.78, 2.78, 31.81], [-5.86, 6.32, 29.93], [-7.98, 5.71, 29.96], [-11.65, 5.1, 46.29], [-10.18, 3.66, 46.86], [-9.23, 7.4, 44.93], [-11.28, 6.65, 44.84], [-11.56, 5.45, 42.99], [-10.15, 3.75, 43.02], [-9.24, 7.39, 41.17], [-11.29, 6.66, 41.17], [-11.56, 5.46, 39.32], [-10.16, 3.76, 39.32], [-9.24, 7.39, 37.46], [-11.29, 6.66, 37.46], [-11.56, 5.46, 35.61], [-10.16, 3.76, 35.61], [-9.23, 7.4, 33.79], [-11.27, 6.67, 33.76], [-11.54, 5.49, 31.93], [-10.18, 3.78, 31.93], [-9.28, 7.51, 30.05], [-11.33, 6.64, 29.88], [-15.11, 6.07, 46.29], [-13.64, 4.62, 46.86], [-12.69, 8.37, 44.93], [-14.74, 7.62, 44.84], [-15.02, 6.42, 42.99], [-13.61, 4.71, 43.02], [-12.69, 8.36, 41.17], [-14.75, 7.62, 41.17], [-15.02, 6.43, 39.32], [-13.61, 4.72, 39.32], [-12.69, 8.36, 37.46], [-14.75, 7.62, 37.46], [-15.02, 6.43, 35.61], [-13.61, 4.72, 35.61], [-12.68, 8.36, 33.81], [-14.73, 7.63, 33.78], [-15.03, 6.4, 31.99], [-13.57, 4.75, 31.99], [-12.67, 8.38, 30.21], [-14.68, 7.6, 30.17]], "relaxed_positions_A": [[-9.99, 7.77, 6.9], [-8.68, 5.03, 7.52], [-8.91, 2.54, 7.95], [-11.19, 4.47, 8.92], [-10.01, 6.69, 9.17], [-8.91, 3.95, 10.03], [-12.31, 6.21, 10.4], [-11.2, 3.36, 11.3], [-10.05, 5.64, 11.63], [-8.94, 2.8, 12.53], [-12.42, 5.08, 12.82], [-10.11, 7.07, 13.74], [-10.08, 4.5, 14.07], [-7.77, 6.49, 14.99], [-12.44, 3.94, 15.28], [-10.13, 5.93, 16.2], [-10.19, 3.38, 16.49], [-12.5, 5.38, 17.41], [-11.27, 7.64, 17.75], [-10.15, 4.8, 18.67], [-9.01, 7.08, 18.96], [-12.52, 4.24, 19.88], [-11.38, 6.52, 20.17], [-10.26, 3.68, 21.09], [-9.04, 5.94, 21.42], [-11.35, 7.93, 22.34], [-11.4, 5.38, 22.63], [-9.07, 7.39, 23.56], [-9.13, 4.87, 23.9], [-11.44, 6.79, 24.78], [-11.42, 4.22, 25.13], [-9.1, 6.28, 26.21], [-9.06, 3.73, 26.26], [-11.45, 5.69, 27.25], [-10.52, 8.04, 27.63], [-9.54, 4.49, 28.47], [-6.56, 2.94, 6.9], [-4.06, 5.03, 7.52], [-4.29, 2.54, 7.95], [-6.57, 4.47, 8.92], [-6.59, 1.86, 9.17], [-4.29, 3.95, 10.03], [-7.68, 6.21, 10.4], [-6.57, 3.36, 11.3], [-5.43, 5.64, 11.63], [-4.31, 2.8, 12.53], [-7.8, 5.08, 12.82], [-6.68, 2.24, 13.74], [-5.45, 4.5, 14.07], [-4.34, 1.66, 14.99], [-7.82, 3.94, 15.28], [-5.51, 5.93, 16.2], [-5.56, 3.38, 16.49], [-7.87, 5.38, 17.41], [-7.84, 2.81, 17.75], [-5.53, 4.8, 18.67], [-5.59, 2.25, 18.96], [-7.9, 4.24, 19.88], [-6.76, 6.52, 20.17], [-5.64, 3.68, 21.09], [-4.41, 5.94, 21.42], [-7.92, 3.1, 22.34], [-6.78, 5.38, 22.63], [-5.66, 2.55, 23.52], [-4.5, 4.83, 23.84], [-6.85, 6.81, 24.77], [-6.76, 4.24, 25.11], [-4.48, 6.31, 25.98], [-4.5, 3.71, 26.18], [-6.71, 5.73, 27.31], [-6.85, 3.21, 27.56], [-4.42, 5.03, 28.18], [-1.94, 2.94, 6.9], [-0.63, 0.2, 7.52], [0.34, 2.54, 7.95], [-1.95, 4.47, 8.92], [-1.96, 1.86, 9.17], [0.33, 3.95, 10.03], [-4.25, 1.38, 10.4], [-1.95, 3.36, 11.3], [-2.0, 0.81, 11.63], [0.31, 2.8, 12.53], [-3.18, 5.08, 12.82], [-2.06, 2.24, 13.74], [-0.83, 4.5, 14.07], [0.29, 1.66, 14.99], [-3.2, 3.94, 15.28], [-2.08, 1.1, 16.2], [-0.94, 3.38, 16.49], [-3.25, 5.38, 17.41], [-3.22, 2.81, 17.75], [-0.91, 4.8, 18.67], [-0.96, 2.25, 18.96], [-3.27, 4.24, 19.88], [-3.33, 1.69, 20.17], [-1.02, 3.68, 21.09], [-0.99, 1.11, 21.42], [-3.3, 3.1, 22.34], [-2.16, 5.38, 22.63], [-1.04, 2.55, 23.5], [0.1, 4.83, 23.84], [-3.4, 1.96, 24.73], [-2.17, 4.2, 25.09], [-1.09, 1.5, 25.96], [0.09, 3.72, 26.19], [-2.17, 5.67, 27.18], [-2.28, 3.15, 27.65], [0.04, 5.18, 28.23], [-14.61, 7.77, 6.9], [-13.3, 5.03, 7.52], [-12.34, 7.37, 7.95], [-15.81, 4.47, 8.92], [-14.64, 6.69, 9.17], [-13.54, 3.95, 10.03], [-16.93, 6.21, 10.4], [-14.63, 8.19, 11.3], [-14.68, 5.64, 11.63], [-12.37, 7.63, 12.53], [-17.04, 5.08, 12.82], [-14.73, 7.07, 13.74], [-14.7, 4.5, 14.07], [-12.39, 6.49, 14.99], [-15.87, 8.77, 15.28], [-14.75, 5.93, 16.2], [-13.62, 8.21, 16.49], [-17.12, 5.38, 17.41], [-15.89, 7.64, 17.75], [-14.78, 4.8, 18.67], [-13.64, 7.08, 18.96], [-15.95, 9.07, 19.88], [-16.0, 6.52, 20.17], [-13.69, 8.51, 21.09], [-13.66, 5.94, 21.42], [-15.97, 7.93, 22.34], [-16.03, 5.38, 22.63], [-13.7, 7.37, 23.54], [-13.76, 4.84, 23.87], [-16.08, 6.77, 24.75], [-14.86, 9.02, 25.1], [-13.78, 6.32, 26.06], [-12.57, 8.54, 26.22], [-16.13, 5.63, 27.11], [-15.18, 7.97, 27.65], [-13.98, 5.03, 28.31], [-1.31, 2.24, 46.35], [-17.14, 5.62, 46.91], [-16.19, 9.37, 44.98], [-0.95, 3.79, 44.9], [-1.22, 2.59, 43.05], [-17.11, 5.71, 43.08], [-16.19, 9.36, 41.22], [-0.95, 3.79, 41.22], [-1.22, 2.6, 39.37], [-17.11, 5.72, 39.37], [-16.19, 9.36, 37.52], [-0.95, 3.79, 37.52], [-1.22, 2.6, 35.67], [-17.11, 5.72, 35.67], [-16.19, 9.35, 33.84], [-0.95, 3.8, 33.85], [-1.23, 2.6, 32.06], [-17.12, 5.73, 32.01], [-16.13, 9.31, 30.23], [-0.98, 3.69, 30.16], [-4.77, 3.2, 46.35], [-3.3, 1.76, 46.91], [-2.35, 5.51, 44.98], [-4.41, 4.76, 44.9], [-4.68, 3.56, 43.05], [-3.27, 1.85, 43.08], [-2.36, 5.5, 41.22], [-4.41, 4.76, 41.22], [-4.68, 3.56, 39.37], [-3.28, 1.86, 39.37], [-2.36, 5.5, 37.52], [-4.41, 4.76, 37.52], [-4.68, 3.56, 35.67], [-3.28, 1.86, 35.67], [-2.35, 5.5, 33.77], [-4.42, 4.75, 33.84], [-4.72, 3.42, 32.1], [-3.25, 1.83, 31.88], [-2.31, 5.47, 29.71], [-4.38, 4.82, 30.48], [-8.23, 4.17, 46.35], [-6.76, 2.73, 46.91], [-5.81, 6.47, 44.98], [-7.87, 5.72, 44.9], [-8.14, 4.52, 43.05], [-6.73, 2.81, 43.08], [-5.82, 6.46, 41.22], [-7.87, 5.72, 41.22], [-8.14, 4.53, 39.37], [-6.74, 2.83, 39.37], [-5.82, 6.46, 37.52], [-7.87, 5.72, 37.52], [-8.14, 4.53, 35.67], [-6.74, 2.83, 35.67], [-5.83, 6.47, 33.77], [-7.88, 5.73, 33.8], [-8.16, 4.54, 31.95], [-6.82, 2.81, 31.83], [-5.9, 6.32, 29.91], [-8.02, 5.75, 30.02], [-11.69, 5.14, 46.35], [-10.22, 3.69, 46.91], [-9.27, 7.44, 44.98], [-11.32, 6.69, 44.9], [-11.6, 5.49, 43.05], [-10.19, 3.78, 43.08], [-9.28, 7.43, 41.22], [-11.33, 6.69, 41.22], [-11.6, 5.5, 39.37], [-10.2, 3.79, 39.37], [-9.28, 7.43, 37.52], [-11.33, 6.69, 37.52], [-11.6, 5.5, 35.67], [-10.2, 3.79, 35.67], [-9.27, 7.44, 33.82], [-11.32, 6.7, 33.8], [-11.59, 5.54, 31.93], [-10.22, 3.82, 31.96], [-9.34, 7.54, 30.11], [-11.4, 6.72, 29.91], [-15.15, 6.1, 46.35], [-13.68, 4.66, 46.91], [-12.73, 8.4, 44.98], [-14.78, 7.65, 44.9], [-15.06, 6.45, 43.05], [-13.65, 4.75, 43.08], [-12.73, 8.39, 41.22], [-14.79, 7.66, 41.22], [-15.06, 6.46, 39.37], [-13.65, 4.76, 39.37], [-12.73, 8.39, 37.52], [-14.79, 7.66, 37.52], [-15.06, 6.46, 35.67], [-13.65, 4.76, 35.67], [-12.72, 8.39, 33.84], [-14.77, 7.66, 33.83], [-15.07, 6.43, 32.02], [-13.62, 4.78, 32.02], [-12.79, 8.42, 30.24], [-14.78, 7.64, 30.21]], "largest_force_eV_per_A": 0.067}, "notes_on_the_results": {"warnings": ["Alone, the slab of RuAl₂ has states deep in its gap, as a face that isn't fully reconstructed does. Its bare levels, the dipole and the work may therefore be far from a real surface's, and so may the line-up where the crystals hardly bond.", "The joined cell has next to no gap in r²SCAN, so the offsets depend on how the states there are filled."]}, "run_times": ["structure search with the learned potential PET-MAD and D3 (244 atoms): 495 s on 16 vCPUs (AMD EPYC).", "r²SCAN+rVV10 potentials and edges of a bulk crystal in our DFT code, 2 runs (2 to 6 atoms): 5 to 6 s each on 16 vCPUs (AMD EPYC, Intel Xeon).", "HSE06 band edges of a bulk crystal in our DFT code, 2 runs (2 to 6 atoms): 9 to 12 s each on 16 vCPUs (AMD EPYC, Intel Xeon).", "r²SCAN+rVV10 relaxation of a slab in our DFT code, 3 runs (100 to 244 atoms): 130 to 1,894 s each on 16 vCPUs (Intel Xeon).", "r²SCAN+rVV10 single point of a slab in our DFT code, 3 runs (100 to 244 atoms): 125 to 509 s each on 16 vCPUs (Intel Xeon)."]}